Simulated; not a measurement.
{"series": "Crystals of H and Ta", "what_changes": "the composition, and with it the structure", "about": "These values are gathered from the members' own records, and the series may have further members that aren't given here. A pair of members is compared in the methods that have both. The methods disagree on it if two put it in opposite orders, each by more than any stated margin, and it's otherwise too close to tell if one is within that margin. Signs are counted likewise. A percentage is null where the mean size is within the margin. Agreement between methods doesn't show that they're right.", "quantities": [{"quantity": "the static energy of formation from the elements, in eV an atom", "methods_and_checks": ["Plane-wave PAW DFT, with no Hubbard U or spin–orbit coupling. rev-vdW-DF2 made the structures, and the other functionals are single points on those. Each energy had a search for lower electronic states, and is extrapolated to no smearing. optB88-vdW is close kin to rev-vdW-DF2, so their agreement shows little, and RPBE has no dispersion, which leaves layered and molecular crystals strained or unbound. H is counted from the free molecule. This sort of solid hasn't been checked against measurements here."], "members": [{"member": "TaH2 in Fm-3m (225)", "rev-vdW-DF2": -0.105, "r²SCAN+rVV10": -0.131, "optB88-vdW": -0.097, "RPBE": 0.0}, {"member": "Ta2H in C222 (21)", "rev-vdW-DF2": -0.151, "r²SCAN+rVV10": -0.198, "optB88-vdW": -0.143, "RPBE": -0.114}], "agreement": {"margin": 0.01, "all methods": {"on_each_member's_sign": {"agree": 1, "disagree": 0, "too_close_to_tell": 1}, "on_each_pair's_order": {"agree": 1, "disagree": 0}}, "r²SCAN+rVV10 against rev-vdW-DF2": {"on_each_member's_sign": {"agree": 2, "disagree": 0}, "on_each_pair's_order": {"agree": 1, "disagree": 0}, "mean_difference": -0.0365, "mean_absolute_difference_as_percent_of_the_mean_size": 28.5, "mean_absolute_difference_in_changes_between_members_as_percent_of_their_mean_size": 45.7}, "optB88-vdW against rev-vdW-DF2": {"on_each_member's_sign": {"agree": 2, "disagree": 0}, "on_each_pair's_order": {"agree": 1, "disagree": 0}, "mean_difference": 0.008, "mean_absolute_difference_as_percent_of_the_mean_size": 6.2, "mean_absolute_difference_in_changes_between_members_as_percent_of_their_mean_size": 0.0}, "RPBE against rev-vdW-DF2": {"on_each_member's_sign": {"agree": 1, "disagree": 0, "too_close_to_tell": 1}, "on_each_pair's_order": {"agree": 1, "disagree": 0}, "mean_difference": 0.071, "mean_absolute_difference_as_percent_of_the_mean_size": 55.5, "mean_absolute_difference_in_changes_between_members_as_percent_of_their_mean_size": 147.8}}}]}